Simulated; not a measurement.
{"film": "amorphous In–Ga–Zn oxide (In:Ga:Zn = 1:3:6)", "defect": "one F in place of an O", "series": "F atoms in place of O in amorphous In–Ga–Zn oxide (In:Ga:Zn = 1:3:6), from site to site", "method": "Plane-wave PAW DFT in our DFT code, at the one k-point (¼, ¼, ¼) and at the film's own fixed lattice. r²SCAN found the structures, with the middle of a smooth cutoff at 330 eV in the searches and then at 540 eV. HSE06, DD-PBE0 and HISS are single points at those structures, at 510 eV. DD-PBE0 has 1/ε∞ = 0.288 of exact exchange, by the film's calculated ε∞, and HISS is a double range-separated hybrid. An even number of electrons was relaxed without spin, and then tested for a lower magnetic state in r²SCAN, but not in the hybrids. \"HSE06, relaxed\" is no single point, but has each structure converged again in HSE06. At each charge DFT relaxed starting structures about the site. Where a first round of those gave a form of the wanted sort, with an even number of electrons, a learned potential proposed more. The lowest form of that sort was taken, which needn't be the lowest in the cell. Where hops were searched, it then settled, step by step, into any lower minimum that it reaches with its charge kept, either over less than 0.2 eV or, if that minimum is no hop away, by a way no higher than its lowest hop. The film wasn't annealed about it. At +1 it's the ion F⁻ at the chosen O's site, or within 2.5 Å of it. At −1, r²SCAN searched for a form that traps two further electrons on metals, of which one lies within 4.2 Å of that site or of the ion. Where there is none, or the level (+1/−1) lies over the conduction edge, it's a shallow donor as far as this search shows, and any such trap is at most metastable. Its starts had the ion at or beside its site, so that form and level are for an ion that has had no time to diffuse away. Parting into a neutral vacancy and a distant ion is often lower, and is estimated apart, where both were calculated. That adds the vacancy's formation energy to that of the added ion that is its cell's lowest in r²SCAN, with no interaction or barrier. Charge 0 wasn't searched, since all three traps of one electron that we tested gave it to the band in a larger cell. A hop moves the defect by over 1.5 Å, or changes which anions are bonded to each other. It keeps its charge all the way, and in r²SCAN has a barrier back of at least 0.15 eV. Ways on which the charge leaves for a band weren't aimed at, and don't count. A move of under 2.5 Å counts only if the ion both loses a metal and gains one. Changing places with an O was hardly searched. A hop may only cross the void that it's in, and leaving that can take several times as much, so the lowest doesn't show how mobile it is. Its hops were aimed at places between the film's atoms. Most leave its own site vacant, though an O may move in. Those by way of a second vacancy, which may be far lower, weren't searched. A hop's barrier is r²SCAN's highest saddle over the start, with no zero-point energy or correction for images. Where it has several, those within 0.1 eV of that one were tested too, and some lower ones, as where its prefactor is large. Its rate adds the waiting time over any of them that lengthens the wait by a quarter or more in some method. An untested one may still be the slowest. A rate is along that one way, and counts no time in any minimum but the start. A hop's end may fall further. A single hop may be undone, so these aren't the activation energies of diffusion. Climbing-image nudged elastic bands (NEBs) ran towards the likeliest neighbouring minima. A saddle was sought at each hump, and any that converged was relaxed down both sides, until saddles, or NEBs with no hump, joined the two ends, or a few rounds had run. The lowest hops found are given, with each sort of end in turn. Rates are from harmonic transition-state theory with quantum modes and no thermal expansion, times Skodje and Truhlar's tunnelling factor for a parabolic barrier. A prefactor is one saddle's rate divided by exp(−barrier/kT), so it includes the zero-point energy, which the barrier leaves out. Every method's rate has r²SCAN's prefactor, in which any other mode within 15 cm⁻¹ of zero counts as 15. The modes are the whole cell's, at the lower cutoff. Structures and charges are r²SCAN's. A way that was still unjoined after a few rounds of NEBs was dropped, unless those put it under every joined hop, in which case more were run. In, Ga and Zn count as bonded to O, F or N within 2.65, 2.35 and 2.5 Å, and to Cl within 0.35 more. Two anions are bonded within 2.1 Å, or 2.3 with Cl. A metal's count of O leaves out an added O₂. Its bond to O is broken or made if it passes that length by 0.15 Å on both sides.", "film's_making": "The film is modelled by 8 cubic, periodic and stoichiometric cells of 154 atoms, with no surface and no hydrogen of their own. A learned potential cooled each from a melt, at 10 K/ps from 1,900 to 700 K, at no pressure. r²SCAN relaxed the cells to zero pressure, though a cube keeps a shear stress of about 1 GPa, and aged them: it put a vacancy (neutral, and +2) or a proton at each O, or a hydride beside each metal atom, relaxed, undid that and relaxed again, and kept any form that was over 0.04 eV lower with no O–O or metal–metal bond. A wider search can still find lower ones. A sputtered or ALD film isn't made so, and its structure may differ.", "known_errors": "At 14 sites of seven such defects in two compositions, r²SCAN's search was repeated with about twice the starts and paths. Two, of F and Cl in an O's place, found lower starts and hadn't ended. Of the others' 14 lowest barriers, eight stayed within 0.05 eV, and six fell, by 3 to 23%, so a lower hop is often missed. Converged again in cells four times as large, in r²SCAN at the lower cutoff, 13 barriers moved by 0.06 eV (root mean square; 4% of their mean), and one of them by about 20%. Another, which moves 26 atoms, didn't converge there. At the same structures, 94 r²SCAN barriers, none of them O₂'s, differed in VASP by 0.05 eV (root mean square; 4% of their mean), and the oxide ion's by 9%. Against the RPA at the same structures, 131 barriers of F, Cl, N₂ and the oxide ion differed by 8% in r²SCAN, 4% in HSE06, 5% in DD-PBE0 and 14% in HISS (root mean squares, over their mean of 1.3 eV). These defects' prefactors weren't tested, and nor was the harmonic approximation.", "lab_check": "We know of no measured barrier or rate that is surely this defect's, so these values are unchecked.", "cell": {"atoms": "In7 Ga21 Zn42 O84", "side_Å": 12.47, "film's_density_g/cm³": 5.44}, "site": "cell 4, site 70 (GaZn2), an O that was chosen at random, apart from its cell's others", "charges": [{"charge": "+1", "start": {"it_is": "a fluoride ion", "its_anions": [{"atom": "F", "its_metals_(and_how_many_O_each_has)": "Ga at 1.86 Å (3 O), Zn at 2.27 Å (4 O), Zn at 2.40 Å (4 O)", "Bader_charge_e": -0.8}]}, "search": "18 relaxations at neighbouring places, 8 NEBs and 10 saddles, some of which may be the same", "hops": [{"hop": "F moves to another place", "its_move_Å": 3.05, "its_metals": {"kept": "Zn", "lost": "GaZn", "gained": "Zn2"}, "from_its_site_at_the_start_and_the_end_Å": [0.7, 2.4], "an_O_ends_within_1_Å_of_where_it_was": false, "saddles_on_the_way": 3, "film's_change": {"furthest_move": "F by 3.05 Å", "move_over_0.5_Å": "1 F, 3 Zn, 2 O and 1 Ga", "bonds_broken": "5 Zn–O", "bonds_made": "2 Ga–O and 4 Zn–O"}, "saddle": {"its_unstable_mode_moves_most": "O", "its_anions": [{"atom": "F", "its_metals_(and_how_many_O_each_has)": "Zn at 1.89 Å (3 O), Zn at 2.12 Å (3 O)", "Bader_charge_e": -0.78}], "moving_O's_metals": "Ga at 1.83 Å (4 O), Zn at 1.93 Å (3 O), Zn at 1.98 Å (4 O)", "atoms_within_3.5_Å_of_the_moving_O_xyz": "O 0.00 0.00 0.00; Ga 1.22 -1.08 0.83; Zn -1.43 0.41 -1.23; Zn -0.09 1.63 1.13; Zn -2.19 -1.67 0.70; F -0.25 -0.27 -2.86; Zn 1.28 0.79 -2.50; O -1.69 2.37 0.39; O 2.88 -0.10 0.92; O 0.89 -2.82 0.79; O -2.57 -1.28 -1.21; O 1.64 2.44 1.13; O 1.22 -0.89 2.78; O -0.85 1.14 2.89", "imaginary_wavenumber_cm⁻¹": 87}, "end": {"it_is": "a fluoride ion", "its_anions": [{"atom": "F", "its_metals_(and_how_many_O_each_has)": "Zn at 2.00 Å (4 O), Zn at 2.02 Å (3 O), Zn at 2.35 Å (4 O)", "Bader_charge_e": -0.79}]}, "end_over_the_start_eV": {"r²SCAN": 0.2, "HSE06": 0.19, "DD-PBE0": 0.19, "HISS": 0.17, "HSE06, relaxed": 0.19}, "barrier_eV": {"r²SCAN": 0.71, "HSE06": 0.72, "DD-PBE0": 0.71, "HISS": 0.68, "HSE06, relaxed": 0.71}, "barrier's_range_across_methods": {"eV": 0.03, "percent_of_their_mean": 5}, "zero-point_change_eV": 0.01, "other_saddles_that_slow_it": [{"over_r²SCAN's_highest_eV": {"r²SCAN": -0.08, "HSE06": -0.11, "DD-PBE0": -0.12, "HISS": -0.14}, "imaginary_wavenumber_cm⁻¹": 58, "zero-point_change_eV": 0.03, "prefactor_THz": {"100 °C": 2.6, "250 °C": 3.2, "400 °C": 3.5}}], "rates": {"100 °C": {"prefactor_THz": 49.0, "log10_of_the_rate_per_second": {"r²SCAN": 3.6, "HSE06": 3.8, "DD-PBE0": 4.0, "HISS": 4.4, "HSE06, relaxed": 3.9}, "range_in_decades": 0.7}, "250 °C": {"prefactor_THz": 58.0, "log10_of_the_rate_per_second": {"r²SCAN": 6.3, "HSE06": 6.5, "DD-PBE0": 6.6, "HISS": 6.9, "HSE06, relaxed": 6.5}, "range_in_decades": 0.7}, "400 °C": {"prefactor_THz": 63.0, "log10_of_the_rate_per_second": {"r²SCAN": 7.7, "HSE06": 7.9, "DD-PBE0": 8.0, "HISS": 8.3, "HSE06, relaxed": 7.9}, "range_in_decades": 0.6}}, "notes": ["Its rates count the other saddle given too, while the barrier and the prefactor beside them are those of r²SCAN's highest alone. A height over it is from single points at both saddles, as the search left them, with spin tested only at a narrow gap. Relaxed HSE06 takes HSE06's."]}], "barriers_of_the_other_hops_that_were_found,_in_r²SCAN_at_the_lower_cutoff_eV": [2.33, 2.87]}], "note_on_the_runs": "A run of rough relaxations has up to four, with the time of all and the steps of the longest.", "run_times": ["rough r²SCAN relaxations of a search, in our DFT code, 5 runs (154 atoms): 201 to 1,793 s each on 4 vCPUs (AMD EPYC, Intel Xeon).", "rough r²SCAN bands, with their saddles and descents, in our DFT code, 8 runs (154 atoms): 413 to 3,519 s each on 4 vCPUs (AMD EPYC, Intel Xeon).", "r²SCAN saddle search and single point, in our DFT code (154 atoms): 202 s on 8 vCPUs (AMD EPYC).", "single points in HSE06, DD-PBE0, HISS, with the search for lower states, in our DFT code, 2 runs (154 atoms): 52 to 53 s each on one H100.", "HSE06 saddle search and single point, in our DFT code (154 atoms): 28 s on one H100.", "r²SCAN relaxation and single point, in our DFT code (154 atoms): 161 s on 8 vCPUs (AMD EPYC).", "HSE06 relaxation and single point, in our DFT code (154 atoms): 25 s on one H100.", "the whole cell's rough r²SCAN force constants, by finite differences, in our DFT code, 3 runs (154 atoms): 162 to 171 s each on one H100.", "single points in r²SCAN, HSE06, DD-PBE0, HISS, with the search for lower states, in our DFT code, 2 runs (154 atoms): 48 to 51 s each on one H100."]}